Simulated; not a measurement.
{"series": "Reactions of Zn(CH3)2 in the gas: insertion at Zn–CH3", "what_changes": "the other molecule", "about": "These values are gathered from the members' own records, and the series may have further members that aren't given here. A pair of members is compared in the methods that have both. The methods disagree on it if two put it in opposite orders, each by more than any stated margin, and it's otherwise too close to tell if one is within that margin. Signs are counted likewise. A percentage is null where the mean size is within the margin. Agreement between methods doesn't show that they're right.", "quantities": [{"quantity": "the reaction's enthalpy at 298 K, in kJ/mol", "methods_and_checks": ["Single points in def2-TZVPD in PySCF, on ωB97X-D3(BJ) structures (or in a few cases ωB97X-V's) that the learned potential OrbMol-v2 proposed, with harmonic thermal terms. Each is one reaction of free molecules in the gas, which was listed by rule, and the pair may react faster in another way. Against measurements on small molecules, ωB97M-V missed three of our five marks. Its reaction enthalpies are off by 7 kJ/mol on average (8%) in 27 cases with no transition metal, which passed, and by 20 (24%) in 14 with one, which missed. Its 16 rates of abstraction are off threefold on average, which passed. Its 12 other rates are off twentyfold, and their changes between like cases by 106%, which missed. The worst are its only two of transition metals: Ti(NMe2)4 with NH3 is ten million times too slow, for no known reason, and Fe(CO)4 with H2, which changes spin, 20,000 times too fast. Its 20 activation energies are off by 7 kJ/mol (42%), which missed. In that order CCSD(T), which lacks that Ti case, is off by 6%, 16%, elevenfold, eightfold and 21%. Four more cases have no calculated rate. Nearly all the rates are of silanes and germanes, and none is of Mo, W, Ru, Rh or Ir, nor of an exchange between centres, a silylation, an addition to an oxo or a transfer of O."], "members": [{"member": "Zn(CH3)2 + SiCl2 → Zn(SiCl2CH3)(CH3)", "ωB97M-V": -177.0, "PW6B95-D3(BJ)": -183.4, "PBE0-D3(BJ)": -199.2, "r²SCAN-D4": -197.6}, {"member": "Zn(CH3)2 + SiF2 → Zn(SiF2CH3)(CH3)", "note": "Its own record has doubts.", "ωB97M-V": -155.8, "PW6B95-D3(BJ)": -166.1, "PBE0-D3(BJ)": -180.4, "r²SCAN-D4": -183.5}], "agreement": {"margin": 4.0, "all methods": {"on_each_member's_sign": {"agree": 2, "disagree": 0}, "on_each_pair's_order": {"agree": 1, "disagree": 0}}, "PW6B95-D3(BJ) against ωB97M-V": {"on_each_member's_sign": {"agree": 2, "disagree": 0}, "on_each_pair's_order": {"agree": 1, "disagree": 0}, "mean_difference": -8.35, "mean_absolute_difference_as_percent_of_the_mean_size": 5.0, "mean_absolute_difference_in_changes_between_members_as_percent_of_their_mean_size": 18.4}, "PBE0-D3(BJ) against ωB97M-V": {"on_each_member's_sign": {"agree": 2, "disagree": 0}, "on_each_pair's_order": {"agree": 1, "disagree": 0}, "mean_difference": -23.4, "mean_absolute_difference_as_percent_of_the_mean_size": 14.1, "mean_absolute_difference_in_changes_between_members_as_percent_of_their_mean_size": 11.3}, "r²SCAN-D4 against ωB97M-V": {"on_each_member's_sign": {"agree": 2, "disagree": 0}, "on_each_pair's_order": {"agree": 1, "disagree": 0}, "mean_difference": -24.1, "mean_absolute_difference_as_percent_of_the_mean_size": 14.5, "mean_absolute_difference_in_changes_between_members_as_percent_of_their_mean_size": 33.5}}}]}